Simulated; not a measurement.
{"formula": "Sr4Hf3IrO12", "space_group": "P-1", "property": "a calculation that gave no result", "of": {"calculation": "a calculation of field gradients", "settings": {"element": "Ir", "spin_orbit": false}}, "method": {"name": "a calculation of field gradients, for the crystal as relaxed in r²SCAN", "program": "dft"}, "notes": ["The remaining notes are on the crystal's structure and ground state.", "Without a U, r²SCAN can turn an insulating oxide or halide with moments into a metal.", "The magnetic orders were compared without spin–orbit coupling, which is strong on Ir, and can change which is lowest.", "r²SCAN can give a metal moments that are too large, or that the real one lacks, and can choose the wrong order."], "caution": "The crystal's structure or ground state is in some doubt; see the notes after the results.", "structure": {"cell": {"a": 5.724, "b": 5.728, "c": 8.111, "alpha": 89.91, "beta": 90.11, "gamma": 90.4}, "sites": [["Sr", "2i", 0.0231, 0.5016, 0.2571], ["Sr", "2i", 0.4819, 0.0042, 0.7439], ["Hf", "1a", 0, 0, 0], ["Hf", "1b", 0, 0, 0.5], ["Hf", "1e", 0.5, 0.5, 0], ["Ir", "1h", 0.5, 0.5, 0.5], ["O", "2i", 0.0055, 0.9402, 0.7496], ["O", "2i", 0.2062, 0.2945, 0.9677], ["O", "2i", 0.2387, 0.2722, 0.531], ["O", "2i", 0.2681, 0.7661, 0.4714], ["O", "2i", 0.2946, 0.7943, 0.028], ["O", "2i", 0.4876, 0.4422, 0.2545]], "relaxed_in": "r²SCAN", "starting_structure": "a guess, made by putting other elements into another crystal's structure, and relaxing or resizing it with learned potentials"}, "ground_state": {"method": "r²SCAN", "program": "dft", "energy_above_hull_meV_per_atom": 10, "magnetic_order": "ferromagnetic", "kind_of_order_is_decided_in_this_method": false}, "notes_on_the_results": {"notes": ["It was stopped before it finished.", "The remaining notes are on the crystal's structure and ground state.", "The magnetic order is undecided, since the lowest states are too close to rank with confidence.", "Spin–orbit coupling takes the ground state's density of states at the Fermi level from 0.09 to 0.11 per eV per atom.", "Spin–orbit coupling takes the ground state's largest spin moment from 0.47 to 0.27 μB."]}, "run_times": {"this_calculation": ["r²SCAN single point with electric field gradients, with its SCF unconverged, 2 runs (20 atoms, 720 k-points, spin-polarised, 800 eV cutoff): 28 to 50 min each on 32 vCPUs (AMD EPYC).", "r²SCAN single point with electric field gradients (20 atoms, 350 k-points, spin-polarised, 800 eV cutoff): 7.5 min on 16 vCPUs (AMD EPYC).", "r²SCAN single point with electric field gradients, out of memory (20 atoms, 720 k-points, spin-polarised, 800 eV cutoff): 3 s on 32 vCPUs (AMD EPYC).", "Together these used 43 vCPU-hours."]}}